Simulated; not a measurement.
{"formula": "Lu5Sn3O", "space_group": "P6_3/mcm", "property": "plasma frequency and Fermi velocity", "method": {"name": "r²SCAN", "program": "The DFT code and BoltzTraP2 26.3.1", "known_error": "In our tests on 28 metals, its plasma frequencies missed the measured ones by 13% in the median and were mostly too high, most of all in the magnets Fe and FeSn, at 1.7 and 2.6 times the measured."}, "notes": ["BoltzTraP2 interpolated the bands from 297 irreducible k-points. The sums over the Fermi surface are at 300 K, without spin–orbit coupling. The plasma frequency is Drude's, unscreened. All electrons are taken to have one mean free path λ, which isn't calculated. Correlations that make electrons heavier are left out."], "caution": "The crystal's structure or ground state is in some doubt; see the notes after the results.", "structure": {"cell": {"a": 8.658, "c": 6.198}, "sites": [["Lu", "4d", "1/3", "2/3", 0], ["Lu", "6g", 0.2245, 0, 0.25], ["Sn", "6g", 0.6023, 0, 0.25], ["O", "2b", 0, 0, 0]], "relaxed_in": "r²SCAN", "starting_structure": "a guess, made by putting other elements into a known structure and scaling its cell"}, "values": {"plasma_frequency_eV": 1.91, "rms_fermi_velocity_1e5_m_per_s": 3.22, "resistivity_times_mean_free_path_1e-16_ohm_m2": 45.3, "lowest_plasma_frequency_eV": 1.76, "highest_plasma_frequency_eV": 2.18, "resistivity_times_mean_free_path_along_best_axis_1e-16_ohm_m2": 31.9, "resistivity_times_mean_free_path_along_worst_axis_1e-16_ohm_m2": 57.3}, "ground_state": {"method": "r²SCAN", "program": "dft", "energy_above_hull_meV_per_atom": 26, "magnetic_order": "none"}, "notes_on_the_results": {"notes": ["The plasma frequency is 1.76 eV in the ab plane and 2.18 along c, with a root mean square of 1.91. On their own k-mesh, these sums have 0.30 states per eV and atom at the Fermi level.", "The resistivity times λ is 57.3 × 10⁻¹⁶ Ω m² in the ab plane and 31.9 along c, with a harmonic mean of 45.3.", "The remaining notes are on the crystal's structure and ground state.", "The crystal lies 26 meV per atom above another structure of this formula, one built by analogy with a form of Ce₅Pb₃O, in space group I4/mcm."]}, "run_times": {"this_property": ["r²SCAN single point with band energies, 7 runs (18 atoms, 175 k-points): from 10 s (bands at 35 k-points) to 90 s (bands at 320 k-points) on 16 vCPUs, summing to 7.0 min.", "BoltzTraP2, band interpolation and Boltzmann transport, 4 runs (18 atoms, 7 bands): from 2 s (35 irreducible k-points) to 3 s (297 irreducible k-points) on 4 vCPUs (AMD EPYC), summing to 10 s.", "Together these used 1.9 vCPU-hours."]}}